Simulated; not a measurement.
{"material": "Pm-3m NiAl(110) on Pna2₁ ZnGeN₂(010)", "family": "metals on semiconductors and insulators", "design": {"substrate": "ZnGeN2", "film": "NiAl", "fit": 1}, "method": "One abrupt interface between two stoichiometric slabs in vacuum, at 0 K, with the film strained to the substrate. Indices are on the axes of each space group's standard setting. Each crystal was relaxed beforehand in r²SCAN+rVV10 in VASP. The learned potential PET-MAD ranked its faces and endings, and with D3 chose the arrangement, and but for magnetic metals and some other magnets set the film's thinning and inner displacements and each slab's far face, which DFT holds as they are. r²SCAN+rVV10 in our DFT code (PAW, 480 eV, dipole correction) relaxed up to 6 Å on each side of the interface, and the same atoms of each slab alone, for up to three pairs of endings. The values are those of the pair with the highest work of separation less the cost of its two cuts, which is the potential's less what the bare slabs gain in DFT. Band edges are those of the unstrained bulk crystals in HSE06, plus any spin–orbit shift from r²SCAN in VASP, lined up by the atoms' potentials in each slab's middle, and followed to the interface along any field there.", "check_against_measurements": {"summary": "The barriers were compared with published measurements on 249 pairs, whatever face was measured and with a pair's two barriers related by its measured gap, and were 0.45 eV off for electrons and 0.53 for holes (root mean square), with the largest misses on wide gaps. Their differences between two substrates under one metal beat predicting none, though for electrons only narrowly without the gaps of over 5 eV, but those between two metals on one substrate didn't: they were 0.44 eV off against 0.38, though 70% of those measured at 0.2 eV or more had the right sign. The works were compared with those of 62 pairs, mostly from liquid drops on ceramics or glass and then raised by 28% (the median by which the solid metals' calculated surface energies exceed their liquids' measured surface tensions), and were 0.76 J/m² too high on average, most of all on nitrides, SiC and diamond, and their differences were worse than predicting none (1.04 against 0.54 J/m²). The dipole is unchecked. Where two metals' barriers were calculated to differ by 0.65 eV or more, the measured difference was typically a third of that, so a ranking of metals is the calculation's, and may not hold in real contacts. The 25 electron barriers that were calculated at 0.6 eV or less, with 1.5 eV or more for holes, were 0.5 eV too low on average. About a fifth of the library was added after this comparison: most of its magnets, ordered alloys and semimetals, every crystal of over 24 atoms, and those with Pr, Nd or a noble gas. Eleven electron barriers with those metals, seven of them Cr's, were then 0.77 eV off, or 0.43 without Cr on BN, which was 2.2 eV too low. Three more were stopped unfinished.", "properties": {"electron barrier": {"bar": "missed, with an error in a change of substrate of 0.63 eV, against a bar of 0.40 and 1.31 for predicting no change", "least_change_taken_as_resolved": "0.65 eV"}, "hole barrier": {"bar": "missed, with an error in a change of substrate of 0.80 eV, against a bar of 0.40 and 1.71 for predicting no change", "least_change_taken_as_resolved": "0.8 eV"}}, "failed": {"a barrier's change between two metals on one substrate": "an error of 0.44 eV, against a bar of 0.40 and 0.38 for predicting no change", "work of separation": "an error in a change of 1.04 J/m², against a bar of 0.45 and 0.54 for predicting no change"}}, "known_limit": "Against measurements of liquid metals on crystals with a gap, this method's works of separation did worse than predicting no change. They are those of ideal, clean faces, and can be many times the measured ones, above all on diamond, SiC and nitrides.", "warnings": ["Nothing tests how far the two crystals would react in time, or whether this interface could be grown. Other faces, endings or oxygen contents can give very different values."], "substrate": {"formula": "ZnGeN2", "space_group": "Pna2_1", "lattice_lengths_A": [5.439, 6.42, 5.182], "face": "(010)", "cells_in_the_ending": 1, "outer_planes_before_relaxing": "ZnGeN₂, ZnGeN₂ at 1.7 Å", "on_the_relaxed_bare_face": "each element's outermost atom lies at a depth of 0.0 Å for N, 0.3 Å for Zn and 0.4 Å for Ge", "hse06_gap_eV": 3.26, "r2scan_rvv10_gap_without_spin_orbit_coupling_eV": 2.27, "spin_orbit_coupling_included": true, "bare_ionisation_energy_eV": 6.96, "bare_electron_affinity_eV": 3.7}, "film": {"formula": "NiAl", "space_group": "Pm-3m", "lattice_lengths_A": [2.857, 2.857, 2.857], "face": "(110)", "cells_in_the_ending": 1, "outer_planes_before_relaxing": "NiAl, NiAl at 2.0 Å", "on_the_relaxed_bare_face": "each element's outermost atom lies at a depth of 0.0 Å for Al and 0.3 Å for Ni", "note": "The lattice lengths are the unstrained crystal's, and the bare levels the strained film's.", "bare_work_function_eV": 4.77}, "fit": "8 cells of NiAl(110) on 3 of ZnGeN₂(010), with [001] along [100], in 84.6 Å² and 240 atoms; the film is strained by −3.8% and −4.8% in the plane and +2.7% along its normal", "values": {"electron_barrier_eV": 1.19, "hole_barrier_eV": 2.08, "work_of_separation_J_per_m2": 1.68, "shortest_distance_across_A": 1.88, "interface_dipole_eV": -0.11}, "standard_errors": {"work_of_separation_J_per_m2": 0.02, "interface_dipole_eV": 0.02, "shortest_distance_across_A": 0.01}, "definitions": {"electron_barrier_eV": "The substrate's conduction edge less the Fermi level.", "hole_barrier_eV": "The Fermi level less the substrate's valence edge.", "work_of_separation_J_per_m2": "The energy to part the interface into two relaxed slabs, with the film still strained.", "shortest_distance_across_A": "The shortest distance between an atom of the substrate and one of the film.", "interface_dipole_eV": "How far joining raises the film's levels against the substrate's, from where a common vacuum level puts them.", "standard_errors": "Rough allowances for tied endings, a field in a slab, charge in r²SCAN's bands or a semimetal's gap on the k-mesh. They aren't statistical, and leave out the method's own error."}, "search": ["the learned potential PET-MAD, with D3's dispersion, relaxed 32 placings of 2 pairs of endings, and has a work of separation of 1.75 J/m² for this one", "ZnGeN₂ ends, before relaxing and in one cell of its face, in ZnGeN₂, ZnGeN₂ at 1.7 Å", "NiAl ends, before relaxing and in one cell of its face, in NiAl, NiAl at 2.0 Å"], "other_endings": ["in the same DFT with ZnGeN₂ ending in another arrangement of the same planes, which ranks 0.01 J/m² behind: electron barrier 1.18 eV, hole barrier 2.08 eV, dipole −0.07 eV and work of separation 1.73 J/m², with a bare ionisation energy of 6.92 eV for ZnGeN₂ and Al–N nearest across (its joined cell's furthest atom, of Ni, moved 1.02 Å)", "another pair of endings ties with the first, in this ranking or in the potential's alone, so its values could have come first"], "bonding": "shortest distance across 1.88 Å (Al–N, the film's atom first); contacts within 1.17 times their covalent radii and 0.7 Å of both atoms' shortest: Al–N 4.7 per nm² at 1.88–1.98 Å, Ni–N 2.4 per nm² at 2.01 Å, Ni–Ge 4.7 per nm² at 2.39–2.78 Å, Ni–Zn 2.4 per nm² at 2.48–2.58 Å, Al–Zn 4.7 per nm² at 2.56–2.74 Å, Al–Ge 3.5 per nm² at 2.58–2.69 Å", "structure": {"cell_A": [[0.0, 5.439, 0.0], [-15.546, 0.0, 0.0], [0.0, 0.0, 44.8]], "symbols": "N Ge Zn N N Zn Ge N N Ge Zn N N Zn Ge N N Ge Zn N N Zn Ge N N Ge Zn N N Zn Ge N N Ge Zn N N Zn Ge N N Ge Zn N N Zn Ge N N Ge Zn N N Zn Ge N N Ge Zn N N Zn Ge N N Ge Zn N N Zn Ge N N Ge Zn N N Zn Ge N N Ge Zn N N Zn Ge N N Ge Zn N N Zn Ge N N Ge Zn N N Zn Ge N N Ge Zn N N Zn Ge N N Ge Zn N N Zn Ge N N Ge Zn N N Zn Ge N N Ge Zn N N Zn Ge N N Ge Zn N N Zn Ge N Ni Al Ni Al Ni Al Ni Al Ni Al Ni Al Ni Al Ni Al Ni Al Ni Al Ni Al Ni Al Ni Al Ni Al Ni Al Ni Al Ni Al Ni Al Ni Al Ni Al Ni Al Ni Al Ni Al Ni Al Ni Al Ni Al Ni Al Ni Al Ni Al Ni Al Ni Al Ni Al Ni Al Ni Al Ni Al Ni Al Ni Al Ni Al Ni Al Ni Al Ni Al Ni Al Ni Al Ni Al Ni Al Ni Al Ni Al Ni Al", "substrate_atoms": 144, "positions_from_the_learned_potential_A": [[-7.2, 2.27, 7.18], [-7.87, 0.71, 7.63], [-10.51, 2.15, 7.49], [-9.61, 0.41, 7.47], [-7.03, 5.06, 8.84], [-7.78, 3.21, 8.88], [-5.17, 5.02, 8.93], [-9.81, 3.25, 9.04], [-9.81, 0.53, 10.46], [-5.19, 2.31, 10.56], [-7.77, 0.46, 10.6], [-7.05, 2.37, 10.64], [-9.63, 3.08, 12.06], [-10.36, 4.99, 12.15], [-7.77, 3.14, 12.16], [-7.21, 4.91, 12.25], [-7.21, 2.19, 13.66], [-7.77, 0.42, 13.76], [-10.36, 2.27, 13.77], [-9.63, 0.36, 13.86], [-7.04, 5.08, 15.27], [-7.77, 3.17, 15.36], [-5.18, 5.02, 15.37], [-9.8, 3.25, 15.46], [-9.8, 0.53, 16.87], [-5.18, 2.3, 16.97], [-7.77, 0.45, 16.98], [-7.04, 2.36, 17.07], [-9.63, 3.08, 18.48], [-10.36, 4.99, 18.57], [-7.77, 3.14, 18.58], [-7.21, 4.91, 18.67], [-7.21, 2.19, 20.08], [-7.77, 0.42, 20.18], [-10.37, 2.27, 20.16], [-9.63, 0.38, 20.25], [-7.05, 5.08, 21.7], [-7.77, 3.17, 21.78], [-5.19, 5.0, 21.76], [-9.8, 3.28, 21.84], [-9.75, 0.59, 23.21], [-5.22, 2.28, 23.36], [-7.74, 0.43, 23.44], [-7.08, 2.35, 23.53], [-9.73, 3.16, 24.83], [-10.35, 5.1, 24.79], [-7.85, 3.1, 25.08], [-7.26, 4.9, 25.18], [-2.02, 2.27, 7.18], [-2.68, 0.71, 7.63], [-5.33, 2.15, 7.49], [-4.43, 0.41, 7.47], [-1.85, 5.06, 8.84], [-2.6, 3.21, 8.88], [-15.53, 5.02, 8.93], [-4.63, 3.25, 9.04], [-4.63, 0.53, 10.46], [-0.01, 2.31, 10.56], [-2.59, 0.46, 10.6], [-1.87, 2.37, 10.64], [-4.45, 3.08, 12.06], [-5.18, 4.99, 12.15], [-2.59, 3.14, 12.16], [-2.03, 4.91, 12.25], [-2.03, 2.19, 13.66], [-2.59, 0.42, 13.76], [-5.18, 2.27, 13.77], [-4.45, 0.36, 13.86], [-1.86, 5.08, 15.27], [-2.59, 3.17, 15.36], [-0.0, 5.02, 15.37], [-4.62, 3.25, 15.46], [-4.62, 0.53, 16.87], [-0.0, 2.3, 16.97], [-2.59, 0.45, 16.98], [-1.86, 2.36, 17.07], [-4.45, 3.08, 18.48], [-5.18, 4.99, 18.57], [-2.59, 3.14, 18.58], [-2.03, 4.91, 18.67], [-2.03, 2.19, 20.08], [-2.59, 0.42, 20.17], [-5.18, 2.25, 20.16], [-4.45, 0.36, 20.27], [-1.85, 5.07, 21.67], [-2.59, 3.17, 21.77], [-15.54, 5.04, 21.78], [-4.64, 3.23, 21.86], [-4.64, 0.51, 23.26], [-15.5, 2.34, 23.4], [-2.6, 0.46, 23.33], [-1.82, 2.33, 23.45], [-4.42, 3.06, 24.81], [-5.1, 4.96, 24.94], [-2.52, 3.08, 24.97], [-2.07, 4.9, 25.01], [-12.38, 2.27, 7.18], [-13.05, 0.71, 7.63], [-0.15, 2.15, 7.49], [-14.8, 0.41, 7.47], [-12.21, 5.06, 8.84], [-12.97, 3.21, 8.88], [-10.35, 5.02, 8.93], [-14.99, 3.25, 9.04], [-14.99, 0.53, 10.46], [-10.37, 2.31, 10.56], [-12.96, 0.46, 10.6], [-12.23, 2.37, 10.64], [-14.82, 3.08, 12.06], [-15.54, 4.99, 12.15], [-12.95, 3.14, 12.16], [-12.39, 4.91, 12.25], [-12.39, 2.19, 13.66], [-12.95, 0.42, 13.76], [-15.54, 2.27, 13.77], [-14.82, 0.36, 13.86], [-12.22, 5.08, 15.27], [-12.95, 3.17, 15.36], [-10.36, 5.02, 15.37], [-14.98, 3.25, 15.46], [-14.98, 0.53, 16.87], [-10.36, 2.3, 16.97], [-12.95, 0.45, 16.98], [-12.22, 2.36, 17.07], [-14.82, 3.08, 18.48], [-15.54, 4.99, 18.57], [-12.95, 3.14, 18.58], [-12.39, 4.91, 18.67], [-12.39, 2.19, 20.08], [-12.95, 0.42, 20.18], [-15.54, 2.27, 20.18], [-14.81, 0.37, 20.28], [-12.22, 5.08, 21.69], [-12.95, 3.18, 21.76], [-10.36, 5.04, 21.74], [-14.98, 3.27, 21.88], [-14.96, 0.56, 23.3], [-10.38, 2.33, 23.31], [-12.94, 0.42, 23.45], [-12.22, 2.3, 23.42], [-14.73, 3.19, 24.85], [-0.08, 5.07, 24.91], [-12.81, 3.09, 24.99], [-12.3, 4.87, 25.07], [-2.78, 4.82, 37.41], [-4.73, 0.74, 37.62], [-4.72, 4.82, 35.4], [-2.78, 0.74, 35.44], [-2.78, 4.82, 33.38], [-4.72, 0.74, 33.37], [-4.73, 4.84, 31.34], [-2.77, 0.73, 31.37], [-2.79, 4.87, 29.27], [-4.72, 0.85, 29.18], [-4.7, 4.89, 27.39], [-2.8, 0.46, 26.44], [-14.44, 4.82, 37.41], [-0.84, 0.74, 37.62], [-0.84, 4.82, 35.4], [-14.44, 0.74, 35.44], [-14.44, 4.82, 33.38], [-0.84, 0.74, 33.37], [-0.82, 4.82, 31.31], [-14.42, 0.74, 31.26], [-14.43, 4.78, 29.17], [-0.83, 0.74, 29.27], [-0.9, 4.8, 27.31], [-14.48, 0.69, 27.15], [-10.56, 4.82, 37.41], [-12.5, 0.74, 37.62], [-12.5, 4.82, 35.4], [-10.55, 0.74, 35.44], [-10.55, 4.82, 33.38], [-12.5, 0.74, 33.37], [-12.5, 4.82, 31.28], [-10.56, 0.74, 31.25], [-10.55, 4.79, 29.17], [-12.49, 0.73, 29.18], [-12.52, 4.8, 27.08], [-10.55, 0.71, 27.19], [-6.67, 4.82, 37.41], [-8.61, 0.74, 37.62], [-8.61, 4.82, 35.4], [-6.67, 0.74, 35.44], [-6.67, 4.82, 33.38], [-8.61, 0.74, 33.37], [-8.62, 4.82, 31.3], [-6.68, 0.73, 31.34], [-6.65, 4.87, 29.18], [-8.61, 0.73, 29.24], [-8.63, 4.81, 27.21], [-6.69, 0.59, 26.66], [-2.78, 2.1, 37.41], [-4.73, 3.46, 37.62], [-4.72, 2.1, 35.4], [-2.78, 3.46, 35.44], [-2.78, 2.1, 33.38], [-4.72, 3.46, 33.37], [-4.73, 2.1, 31.31], [-2.78, 3.48, 31.35], [-2.77, 2.09, 29.47], [-4.73, 3.49, 29.35], [-4.68, 1.96, 26.44], [-2.94, 3.3, 27.49], [-14.44, 2.1, 37.41], [-0.84, 3.46, 37.62], [-0.84, 2.1, 35.4], [-14.44, 3.46, 35.44], [-14.44, 2.1, 33.38], [-0.84, 3.46, 33.37], [-0.82, 2.1, 31.33], [-14.43, 3.45, 31.28], [-14.43, 2.11, 29.13], [-0.84, 3.44, 29.25], [-1.07, 1.99, 27.23], [-14.66, 3.33, 26.82], [-10.56, 2.1, 37.41], [-12.5, 3.46, 37.62], [-12.5, 2.1, 35.4], [-10.55, 3.46, 35.44], [-10.55, 2.1, 33.38], [-12.5, 3.46, 33.37], [-12.49, 2.1, 31.29], [-10.56, 3.46, 31.27], [-10.55, 2.12, 29.13], [-12.49, 3.47, 29.19], [-12.51, 2.16, 27.17], [-10.46, 3.29, 26.68], [-6.67, 2.1, 37.41], [-8.61, 3.46, 37.62], [-8.61, 2.1, 35.4], [-6.67, 3.46, 35.44], [-6.67, 2.1, 33.38], [-8.61, 3.46, 33.37], [-8.62, 2.1, 31.32], [-6.68, 3.48, 31.33], [-6.69, 2.1, 29.4], [-8.59, 3.47, 29.24], [-8.45, 2.08, 27.26], [-6.48, 3.32, 27.34]], "relaxed_positions_A": [[-7.2, 2.27, 7.18], [-7.87, 0.71, 7.63], [-10.51, 2.15, 7.49], [-9.61, 0.41, 7.47], [-7.03, 5.06, 8.84], [-7.78, 3.21, 8.88], [-5.17, 5.02, 8.93], [-9.81, 3.25, 9.04], [-9.81, 0.53, 10.46], [-5.19, 2.31, 10.56], [-7.77, 0.46, 10.6], [-7.05, 2.37, 10.64], [-9.63, 3.08, 12.06], [-10.36, 4.99, 12.15], [-7.77, 3.14, 12.16], [-7.21, 4.91, 12.25], [-7.21, 2.19, 13.66], [-7.77, 0.42, 13.76], [-10.36, 2.27, 13.77], [-9.63, 0.36, 13.86], [-7.04, 5.08, 15.27], [-7.77, 3.17, 15.36], [-5.18, 5.02, 15.37], [-9.8, 3.25, 15.46], [-9.8, 0.53, 16.87], [-5.18, 2.3, 16.97], [-7.77, 0.45, 16.98], [-7.04, 2.36, 17.07], [-9.63, 3.08, 18.48], [-10.36, 4.99, 18.57], [-7.77, 3.14, 18.58], [-7.21, 4.91, 18.67], [-7.21, 2.19, 20.08], [-7.78, 0.42, 20.18], [-10.37, 2.28, 20.17], [-9.64, 0.38, 20.25], [-7.07, 5.08, 21.7], [-7.8, 3.17, 21.8], [-5.22, 5.01, 21.75], [-9.82, 3.28, 21.84], [-9.76, 0.6, 23.22], [-5.28, 2.29, 23.33], [-7.75, 0.43, 23.48], [-7.12, 2.36, 23.54], [-9.73, 3.2, 24.82], [-10.43, 5.1, 24.79], [-7.86, 3.13, 25.11], [-7.23, 4.91, 25.22], [-2.02, 2.27, 7.18], [-2.68, 0.71, 7.63], [-5.33, 2.15, 7.49], [-4.43, 0.41, 7.47], [-1.85, 5.06, 8.84], [-2.6, 3.21, 8.88], [-15.53, 5.02, 8.93], [-4.63, 3.25, 9.04], [-4.63, 0.53, 10.46], [-0.01, 2.31, 10.56], [-2.59, 0.46, 10.6], [-1.87, 2.37, 10.64], [-4.45, 3.08, 12.06], [-5.18, 4.99, 12.15], [-2.59, 3.14, 12.16], [-2.03, 4.91, 12.25], [-2.03, 2.19, 13.66], [-2.59, 0.42, 13.76], [-5.18, 2.27, 13.77], [-4.45, 0.36, 13.86], [-1.86, 5.08, 15.27], [-2.59, 3.17, 15.36], [-0.0, 5.02, 15.37], [-4.62, 3.25, 15.46], [-4.62, 0.53, 16.87], [-0.0, 2.3, 16.97], [-2.59, 0.45, 16.98], [-1.86, 2.36, 17.07], [-4.45, 3.08, 18.48], [-5.18, 4.99, 18.57], [-2.59, 3.14, 18.58], [-2.03, 4.91, 18.67], [-2.03, 2.19, 20.08], [-2.6, 0.42, 20.16], [-5.19, 2.25, 20.16], [-4.46, 0.36, 20.26], [-1.86, 5.07, 21.65], [-2.6, 3.18, 21.77], [-15.55, 5.04, 21.81], [-4.65, 3.24, 21.85], [-4.67, 0.53, 23.24], [-15.53, 2.34, 23.44], [-2.64, 0.49, 23.28], [-1.85, 2.34, 23.46], [-4.49, 3.07, 24.78], [-5.09, 5.0, 24.95], [-2.63, 3.15, 24.91], [-2.12, 4.92, 24.9], [-12.38, 2.27, 7.18], [-13.05, 0.71, 7.63], [-0.15, 2.15, 7.49], [-14.8, 0.41, 7.47], [-12.21, 5.06, 8.84], [-12.97, 3.21, 8.88], [-10.35, 5.02, 8.93], [-14.99, 3.25, 9.04], [-14.99, 0.53, 10.46], [-10.37, 2.31, 10.56], [-12.96, 0.46, 10.6], [-12.23, 2.37, 10.64], [-14.82, 3.08, 12.06], [-15.54, 4.99, 12.15], [-12.95, 3.14, 12.16], [-12.39, 4.91, 12.25], [-12.39, 2.19, 13.66], [-12.95, 0.42, 13.76], [-15.54, 2.27, 13.77], [-14.82, 0.36, 13.86], [-12.22, 5.08, 15.27], [-12.95, 3.17, 15.36], [-10.36, 5.02, 15.37], [-14.98, 3.25, 15.46], [-14.98, 0.53, 16.87], [-10.36, 2.3, 16.97], [-12.95, 0.45, 16.98], [-12.22, 2.36, 17.07], [-14.82, 3.08, 18.48], [-15.54, 4.99, 18.57], [-12.95, 3.14, 18.58], [-12.39, 4.91, 18.67], [-12.39, 2.19, 20.08], [-12.96, 0.42, 20.18], [-15.54, 2.28, 20.2], [-14.82, 0.37, 20.29], [-12.23, 5.08, 21.7], [-12.97, 3.18, 21.78], [-10.38, 5.05, 21.75], [-15.0, 3.27, 21.91], [-15.0, 0.56, 23.33], [-10.39, 2.34, 23.33], [-12.98, 0.42, 23.45], [-12.23, 2.29, 23.43], [-14.74, 3.19, 24.9], [-0.12, 5.07, 25.0], [-12.82, 3.07, 25.01], [-12.35, 4.85, 25.04], [-2.7, 4.78, 37.48], [-4.65, 0.7, 37.69], [-4.65, 4.78, 35.48], [-2.7, 0.7, 35.51], [-2.7, 4.78, 33.45], [-4.65, 0.7, 33.44], [-4.65, 4.8, 31.33], [-2.7, 0.68, 31.43], [-2.71, 4.82, 29.31], [-4.63, 0.81, 29.14], [-4.59, 4.84, 27.37], [-2.65, 0.39, 26.45], [-14.36, 4.78, 37.48], [-0.76, 0.7, 37.69], [-0.76, 4.78, 35.48], [-14.36, 0.7, 35.51], [-14.36, 4.78, 33.45], [-0.76, 0.7, 33.44], [-0.75, 4.76, 31.4], [-14.34, 0.69, 31.33], [-14.33, 4.73, 29.25], [-0.72, 0.68, 29.4], [-0.8, 4.77, 27.47], [-14.38, 0.64, 27.19], [-10.48, 4.78, 37.48], [-12.42, 0.7, 37.69], [-12.42, 4.78, 35.48], [-10.48, 0.7, 35.51], [-10.48, 4.78, 33.45], [-12.42, 0.7, 33.44], [-12.42, 4.78, 31.34], [-10.48, 0.69, 31.28], [-10.46, 4.73, 29.14], [-12.4, 0.68, 29.2], [-12.42, 4.77, 27.05], [-10.45, 0.7, 27.21], [-6.59, 4.78, 37.48], [-8.53, 0.7, 37.69], [-8.53, 4.78, 35.48], [-6.59, 0.7, 35.51], [-6.59, 4.78, 33.45], [-8.53, 0.7, 33.44], [-8.54, 4.78, 31.35], [-6.6, 0.69, 31.38], [-6.56, 4.82, 29.2], [-8.54, 0.69, 29.28], [-8.52, 4.77, 27.25], [-6.59, 0.56, 26.75], [-2.7, 2.06, 37.48], [-4.65, 3.42, 37.69], [-4.65, 2.06, 35.48], [-2.7, 3.42, 35.51], [-2.7, 2.06, 33.45], [-4.65, 3.42, 33.44], [-4.66, 2.05, 31.33], [-2.71, 3.43, 31.4], [-2.68, 2.02, 29.48], [-4.64, 3.44, 29.34], [-4.55, 1.91, 26.42], [-2.78, 3.25, 27.49], [-14.36, 2.06, 37.48], [-0.76, 3.42, 37.69], [-0.76, 2.06, 35.48], [-14.36, 3.42, 35.51], [-14.36, 2.06, 33.45], [-0.76, 3.42, 33.44], [-0.75, 2.05, 31.41], [-14.35, 3.4, 31.34], [-14.32, 2.06, 29.19], [-0.75, 3.38, 29.34], [-0.93, 1.86, 27.37], [-14.64, 3.27, 26.86], [-10.48, 2.06, 37.48], [-12.42, 3.42, 37.69], [-12.42, 2.06, 35.48], [-10.48, 3.42, 35.51], [-10.48, 2.06, 33.45], [-12.42, 3.42, 33.44], [-12.41, 2.05, 31.33], [-10.48, 3.42, 31.31], [-10.47, 2.09, 29.15], [-12.41, 3.43, 29.22], [-12.45, 2.15, 27.18], [-10.36, 3.26, 26.7], [-6.59, 2.06, 37.48], [-8.53, 3.42, 37.69], [-8.53, 2.06, 35.48], [-6.59, 3.42, 35.51], [-6.59, 2.06, 33.45], [-8.53, 3.42, 33.44], [-8.55, 2.06, 31.37], [-6.6, 3.43, 31.37], [-6.61, 2.04, 29.41], [-8.51, 3.42, 29.28], [-8.36, 2.06, 27.29], [-6.37, 3.27, 27.34]], "largest_force_eV_per_A": 0.058}, "run_times": ["structure search with the learned potential PET-MAD and D3 (240 atoms): 617 s on 16 vCPUs (AMD EPYC).", "r²SCAN+rVV10 potentials and edges of a bulk crystal in our DFT code (16 atoms): 10 s on 16 vCPUs (AMD EPYC).", "HSE06 band edges of a bulk crystal in our DFT code (16 atoms): 16 s on 16 vCPUs (AMD EPYC).", "r²SCAN+rVV10 relaxation of a slab in our DFT code, 5 runs (96 to 240 atoms): 185 to 2,846 s each on 16 vCPUs (Intel Xeon).", "r²SCAN+rVV10 single point of a slab in our DFT code, 2 runs (240 atoms): 308 to 319 s each on 60 vCPUs (AMD EPYC).", "r²SCAN+rVV10 single point of a slab in our DFT code, 3 runs (96 to 144 atoms): 106 to 215 s each on 16 vCPUs (Intel Xeon)."]}